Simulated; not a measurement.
{"formula": "KSrPTe4", "space_group": "P2_1/m", "property": "Bader charges", "method": {"name": "r²SCAN+rVV10, with Bader's analysis of the density", "program": "our DFT code", "known_error": "In our tests on over 100 crystals, our DFT code's and VASP's mean charges of an element differed by 0.01 e in the median, and by about 0.3 e at most, in perchlorates, where our DFT code's match a calculation with all the electrons."}, "notes": ["A Bader charge is not an oxidation state: in a salt it's usually smaller, and in an alloy it also counts how the atoms share the space.", "Our own script averages the atoms' charges, and gives any maximum of the density on a bond between two like atoms of a non-metal or metalloid to those atoms.", "The values leave out spin–orbit coupling.", "The remaining notes are on the crystal's structure and ground state.", "Without spin–orbit coupling, a narrow gap in r²SCAN+rVV10 of a compound of Sb, Te, Hg or Tl can be too wide as well as too narrow."], "values": {"mean_charges_e": {"K": 0.82, "Sr": 1.49, "P": -0.21, "Te": -0.53}, "mean_basin_volumes_Å3": {"K": 23.1, "Sr": 20.9, "P": 19.6, "Te": 47.4}}, "structure": {"cell": {"a": 7.531, "b": 7.541, "c": 9.318, "beta": 106.88}, "sites": [["K", "2e", 0.2547, 0.25, 0.0625], ["Sr", "2e", 0.2412, 0.25, 0.5566], ["P", "2e", 0.794, 0.25, 0.6936], ["Te", "2e", 0.6021, 0.25, 0.8652], ["Te", "2e", 0.6153, 0.25, 0.426], ["Te", "4f", 0.0048, -0.0057, 0.7406]], "relaxed_in": "r²SCAN+rVV10", "starting_structure": "a guess, made by putting other elements into a structure that a learned potential had relaxed, and scaling its cell"}, "ground_state": {"method": "r²SCAN+rVV10", "program": "our DFT code", "energy_above_hull_meV_per_atom": 96, "magnetic_order": "none"}, "run_times": {"this_property": ["Our DFT code, r²SCAN+rVV10 single point with Bader charges (14 atoms, 80 k-points): 20 s on 16 vCPUs (Intel Xeon)."]}}